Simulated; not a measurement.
{"material": "P2/c Lu₂WO₆(101) on Cmc2₁ Si₂N₂O(110)", "family": "junctions of semiconductors and insulators", "design": {"substrate": "Si2N2O", "film": "Lu2WO6", "fit": 1}, "method": "One abrupt interface between two stoichiometric slabs in vacuum, at 0 K, with the film strained to the substrate. Indices are on the axes of each space group's standard setting. Each crystal was relaxed beforehand in r²SCAN+rVV10 in VASP. The learned potential PET-MAD ranked its faces and endings, and with D3 chose the arrangement, and but for magnetic metals and some other magnets set the film's thinning and inner displacements and each slab's far face, which DFT holds as they are. r²SCAN+rVV10 in our DFT code (PAW, 480 eV, dipole correction) relaxed up to 6 Å on each side of the interface, and the same atoms of each slab alone, for up to three pairs of endings. The values are those of the pair with the highest work of separation less the cost of its two cuts, which is the potential's less what the bare slabs gain in DFT. Band edges are those of the unstrained bulk crystals in HSE06, plus any spin–orbit shift from r²SCAN in VASP, lined up by the atoms' potentials in each slab's middle, and followed to the interface along any field there.", "check_against_measurements": {"summary": "The valence offsets were compared with published measurements on 103 pairs, whatever face was measured, and the conduction offsets on 40, many of them derived from measured gaps. They were 0.91 and 0.93 eV off (root mean square). Half of the valence offsets were within 0.38 eV, but 19 missed by over 1 eV, and the worst by 3.9 eV. Sorted afterwards, those with a face that is said to be made neutral by a partly filled plane, or with a warning of a field, did no better than predicting no change, and those with a gap of over 6 eV were about 1.2 eV off. The work and the dipole are unchecked. About a fifth of the library was added after this comparison: most of its magnets, ordered alloys and semimetals, every crystal of over 24 atoms, and those with Pr, Nd or a noble gas.", "properties": {"valence offset": {"bar": "missed, with a mean error in a change of 0.92 eV, against a bar of 0.35 and 1.76 for predicting no change", "least_change_taken_as_resolved": "0.95 eV"}, "conduction offset": {"bar": "missed, with a mean error in a change of 0.70 eV, against a bar of 0.35 and 1.42 for predicting no change", "least_change_taken_as_resolved": "0.95 eV"}}}, "known_limit": "Where our DFT code holds a lanthanide's 4f shell in the core, it uses pslibrary's PAW files with an added f projector. That projector was set by agreement with VASP, so a repeat in VASP isn't wholly independent.", "warnings": ["The 4f electrons of Lu are held in the core, as for a trivalent atom, by pslibrary's PAW files with an added f projector that was set by agreement with VASP.", "Only those faces of Lu₂WO₆ that have small cells were tried, so it may have one of lower energy.", "Nothing tests how far the two crystals would react in time, or whether this interface could be grown. Other faces, endings or oxygen contents can give very different values."], "caution": "Some of these results are doubtful; see the notes after them.", "substrate": {"formula": "Si2N2O", "space_group": "Cmc2_1", "lattice_lengths_A": [8.874, 5.489, 4.849], "face": "(110)", "cells_in_the_ending": 1, "outer_planes_before_relaxing": "SiN, O at 0.6 Å, N at 1.2 Å, Si₂ at 1.6 Å", "on_the_relaxed_bare_face": "each element's outermost atom lies at a depth of 0.0 Å for N, 0.4 Å for Si and 0.5 Å for O", "hse06_gap_eV": 6.65, "r2scan_rvv10_gap_without_spin_orbit_coupling_eV": 5.54, "spin_orbit_coupling_included": false, "bare_ionisation_energy_eV": 7.83, "bare_electron_affinity_eV": 1.18}, "film": {"formula": "Lu2WO6", "space_group": "P2/c", "lattice_lengths_A": [7.454, 5.209, 11.105], "face": "(101)", "cells_in_the_ending": 1, "outer_planes_before_relaxing": "O, O₅ at 0.6 Å, LuW at 1.3 Å, Lu₃ at 1.6 Å (the cut goes through a plane of O₆, and leaves it partly filled, with O)", "on_the_relaxed_bare_face": "each element's outermost atom lies at a depth of 0.0 Å for O, 0.8 Å for W and 1.1 Å for Lu", "note": "The lattice lengths are the unstrained crystal's, and the bare levels the strained film's.", "hse06_gap_eV": 4.74, "r2scan_rvv10_gap_without_spin_orbit_coupling_eV": 3.73, "spin_orbit_coupling_included": true, "bare_ionisation_energy_eV": 8.62, "bare_electron_affinity_eV": 3.87}, "fit": "1 cell of Lu₂WO₆(101) on 3 of Si₂N₂O(110), with [010] along [1-10], in 75.9 Å² and 246 atoms; the film is strained by +0.2% and −2.3% in the plane and +1.1% along its normal", "values": {"valence_offset_eV": -1.6, "conduction_offset_eV": -3.51, "work_of_separation_J_per_m2": 2.5, "shortest_distance_across_A": 1.64, "interface_dipole_eV": -0.81, "alignment": "staggered (type II), with the lower conduction edge in Lu₂WO₆ and the higher valence edge in Si₂N₂O"}, "standard_errors": {}, "definitions": {"valence_offset_eV": "The film's valence edge less the substrate's.", "conduction_offset_eV": "The film's conduction edge less the substrate's.", "work_of_separation_J_per_m2": "The energy to part the interface into two relaxed slabs, with the film still strained.", "shortest_distance_across_A": "The shortest distance between an atom of the substrate and one of the film.", "interface_dipole_eV": "How far joining raises the film's levels against the substrate's, from where a common vacuum level puts them."}, "search": ["the learned potential PET-MAD, with D3's dispersion, relaxed 64 placings of 2 pairs of endings, and has a work of separation of 2.52 J/m² for this one", "Si₂N₂O ends, before relaxing and in one cell of its face, in SiN, O at 0.6 Å, N at 1.2 Å, Si₂ at 1.6 Å", "Lu₂WO₆ ends, before relaxing and in one cell of its face, in O, O₅ at 0.6 Å, LuW at 1.3 Å, Lu₃ at 1.6 Å (the cut goes through a plane of O₆, and leaves it partly filled, with O)"], "other_endings": ["in the same DFT with Lu₂WO₆ ending in O, O₅ at 0.7 Å, LuW at 1.4 Å, Lu₃ at 1.7 Å (the cut goes through a plane of O₆, and leaves it partly filled, with O), which ranks 0.14 J/m² behind: valence offset −1.85 eV, conduction offset −3.76 eV, dipole −1.17 eV and work of separation 2.47 J/m², with a bare ionisation energy of 8.50 eV for Lu₂WO₆ and O–Si nearest across (its joined cell's furthest atom, of O, moved 1.73 Å; less sure, for a rearranged joined cell)"], "bonding": "shortest distance across 1.64 Å (O–Si, the film's atom first); contacts within 1.17 times their covalent radii and 0.7 Å of both atoms' shortest: O–Si 4.0 per nm² at 1.64–1.69 Å, Lu–N 4.0 per nm² at 2.20–2.30 Å", "structure": {"cell_A": [[0.0, 5.217, 0.0], [-14.547, 0.0, 0.0], [0.0, 0.0, 50.4]], "symbols": "N Si O N Si Si N O Si N N Si O N Si Si N O Si N N Si O N Si Si N O Si N N Si O N Si Si N O Si N N Si O N Si Si N O Si N N Si O N Si Si N O Si N N Si O N Si Si N O Si N N Si O N Si Si N O Si N N Si O N Si Si N O Si N N Si O N Si Si N O Si N N Si O N Si Si N O Si N N Si O N Si Si N O Si N O O O O O O W Lu Lu Lu Lu W O O O O O O O O O O O O W Lu Lu Lu Lu W O O O O O O O O O O O O W Lu Lu Lu Lu W O O O O O O O O O O O O W Lu Lu Lu Lu W O O O O O O O O O O O O W Lu Lu Lu Lu W O O O O O O O O O O O O W Lu Lu Lu Lu W O O O O O O O O O O O O W Lu Lu Lu Lu W O O O O O O", "substrate_atoms": 120, "positions_from_the_learned_potential_A": [[-8.97, 2.26, 6.63], [-7.47, 2.62, 7.05], [-6.88, 4.1, 7.16], [-6.52, 1.46, 7.79], [-4.82, 1.68, 8.03], [-7.27, 0.01, 8.31], [-8.95, 0.19, 8.6], [-9.48, 2.77, 9.27], [-4.85, 4.31, 9.72], [-6.53, 4.71, 9.78], [-8.95, 4.51, 11.26], [-7.28, 4.88, 11.32], [-7.02, 1.17, 11.85], [-6.52, 3.77, 12.41], [-4.85, 4.01, 12.73], [-7.27, 2.33, 12.96], [-8.95, 2.56, 13.28], [-9.44, 5.16, 13.84], [-4.85, 1.45, 14.38], [-6.52, 1.84, 14.44], [-8.95, 1.61, 15.92], [-7.27, 1.99, 15.98], [-7.02, 3.5, 16.52], [-6.52, 0.89, 17.08], [-4.85, 1.12, 17.39], [-7.27, 4.66, 17.63], [-8.95, 4.89, 17.95], [-9.44, 2.27, 18.51], [-4.85, 3.78, 19.05], [-6.52, 4.17, 19.1], [-8.94, 3.96, 20.59], [-7.26, 4.34, 20.66], [-7.03, 0.65, 21.16], [-6.5, 3.24, 21.74], [-4.83, 3.44, 22.06], [-7.21, 1.78, 22.33], [-8.9, 2.04, 22.61], [-9.54, 4.6, 23.21], [-4.88, 0.88, 23.68], [-6.48, 1.32, 23.77], [-4.12, 2.26, 6.63], [-2.62, 2.62, 7.05], [-2.03, 4.1, 7.16], [-1.67, 1.46, 7.79], [-14.52, 1.68, 8.03], [-2.42, 0.01, 8.31], [-4.1, 0.19, 8.6], [-4.63, 2.77, 9.27], [-0.0, 4.31, 9.72], [-1.68, 4.71, 9.78], [-4.1, 4.51, 11.26], [-2.43, 4.88, 11.32], [-2.17, 1.17, 11.85], [-1.68, 3.77, 12.41], [-0.0, 4.01, 12.73], [-2.43, 2.33, 12.96], [-4.1, 2.56, 13.28], [-4.59, 5.16, 13.84], [-0.0, 1.45, 14.38], [-1.68, 1.84, 14.44], [-4.1, 1.61, 15.92], [-2.43, 1.99, 15.98], [-2.17, 3.5, 16.52], [-1.68, 0.89, 17.08], [-0.0, 1.12, 17.39], [-2.43, 4.66, 17.63], [-4.1, 4.89, 17.95], [-4.59, 2.27, 18.51], [-0.0, 3.78, 19.04], [-1.67, 4.18, 19.11], [-4.09, 3.9, 20.57], [-2.42, 4.29, 20.66], [-2.2, 0.56, 21.25], [-1.66, 3.14, 21.7], [-0.01, 3.38, 22.02], [-2.42, 1.73, 22.38], [-4.08, 2.03, 22.68], [-4.51, 4.64, 23.08], [-0.11, 0.86, 23.6], [-1.69, 1.32, 23.85], [-13.82, 2.26, 6.63], [-12.32, 2.62, 7.05], [-11.73, 4.1, 7.16], [-11.37, 1.46, 7.79], [-9.67, 1.68, 8.03], [-12.12, 0.01, 8.31], [-13.8, 0.19, 8.6], [-14.33, 2.77, 9.27], [-9.7, 4.31, 9.72], [-11.38, 4.71, 9.78], [-13.8, 4.51, 11.26], [-12.13, 4.88, 11.32], [-11.87, 1.17, 11.85], [-11.37, 3.77, 12.41], [-9.7, 4.01, 12.73], [-12.12, 2.33, 12.96], [-13.8, 2.56, 13.28], [-14.29, 5.16, 13.84], [-9.7, 1.45, 14.38], [-11.37, 1.84, 14.44], [-13.8, 1.61, 15.92], [-12.12, 1.99, 15.98], [-11.87, 3.5, 16.52], [-11.37, 0.89, 17.08], [-9.7, 1.12, 17.39], [-12.12, 4.66, 17.63], [-13.8, 4.89, 17.95], [-14.29, 2.27, 18.51], [-9.69, 3.79, 19.06], [-11.37, 4.19, 19.11], [-13.78, 3.89, 20.56], [-12.12, 4.29, 20.67], [-11.88, 0.56, 21.29], [-11.36, 3.17, 21.72], [-9.7, 3.45, 22.06], [-12.07, 1.75, 22.39], [-13.76, 2.0, 22.68], [-14.33, 4.59, 23.06], [-9.67, 0.96, 23.69], [-11.28, 1.44, 23.88], [-6.94, 3.75, 43.77], [-4.19, 3.3, 43.61], [-11.34, 0.86, 43.63], [-14.05, 3.64, 43.54], [-5.74, 0.95, 43.52], [-1.42, 0.39, 43.46], [-5.41, 4.48, 42.98], [-12.69, 2.11, 42.69], [-2.99, 1.7, 42.48], [-10.19, 4.85, 42.55], [-7.19, 2.17, 42.36], [-0.45, 4.59, 42.35], [-4.04, 5.19, 41.81], [-13.77, 0.6, 41.67], [-6.22, 3.92, 41.39], [-8.77, 0.92, 41.71], [-1.69, 3.31, 41.72], [-11.17, 3.16, 41.63], [-13.78, 3.33, 40.95], [-8.8, 3.4, 40.99], [-1.64, 0.6, 40.89], [-4.03, 2.49, 40.68], [-11.08, 0.6, 40.82], [-6.3, 1.31, 40.6], [-9.97, 2.04, 40.36], [-2.96, 4.36, 40.08], [-7.54, 4.87, 39.81], [-0.34, 1.9, 39.84], [-12.32, 4.3, 39.78], [-5.14, 1.95, 39.31], [-8.82, 1.39, 39.11], [-11.09, 2.62, 39.04], [-4.07, 0.51, 38.83], [-13.59, 0.5, 38.79], [-6.37, 3.35, 38.73], [-1.43, 3.49, 38.74], [-4.0, 3.07, 38.2], [-13.61, 3.17, 38.14], [-6.37, 0.86, 38.1], [-8.84, 4.02, 38.03], [-1.35, 0.83, 38.05], [-11.11, 0.01, 37.93], [-0.25, 4.62, 37.58], [-7.74, 2.31, 37.25], [-12.36, 1.64, 37.08], [-5.09, 4.64, 37.09], [-2.42, 2.31, 36.91], [-9.94, 4.62, 36.65], [-13.6, 5.12, 36.29], [-8.86, 0.81, 36.15], [-1.35, 4.1, 36.18], [-3.78, 0.83, 36.07], [-11.11, 3.22, 36.07], [-6.18, 3.1, 35.98], [-8.74, 3.47, 35.49], [-3.82, 3.34, 35.4], [-11.15, 0.52, 35.4], [-13.57, 2.46, 35.29], [-6.07, 0.55, 35.32], [-1.32, 1.44, 35.19], [-4.98, 1.95, 34.82], [-12.51, 4.25, 34.56], [-2.56, 4.92, 34.39], [-9.83, 1.92, 34.38], [-7.18, 4.26, 34.22], [-0.13, 1.94, 33.89], [-3.81, 1.33, 33.54], [-13.57, 0.51, 33.43], [-6.07, 2.55, 33.44], [-8.55, 0.48, 33.36], [-1.31, 3.39, 33.34], [-10.92, 3.49, 33.28], [-13.5, 3.07, 32.77], [-8.56, 3.17, 32.71], [-1.32, 0.86, 32.67], [-3.8, 4.02, 32.6], [-10.85, 0.83, 32.62], [-6.06, 0.01, 32.5], [-9.74, 4.62, 32.15], [-2.69, 2.31, 31.82], [-7.32, 1.64, 31.65], [-0.04, 4.64, 31.66], [-11.91, 2.31, 31.48], [-4.89, 4.62, 31.22], [-8.55, 5.12, 30.86], [-3.81, 0.81, 30.72], [-10.85, 4.1, 30.75], [-13.27, 0.83, 30.64], [-6.06, 3.23, 30.65], [-1.16, 3.16, 30.47], [-3.71, 3.51, 29.96], [-13.28, 3.26, 30.12], [-6.13, 0.53, 30.0], [-8.44, 2.53, 29.66], [-1.01, 0.57, 29.81], [-10.82, 1.42, 29.7], [-14.54, 2.04, 29.28], [-7.49, 4.42, 29.02], [-12.18, 4.94, 29.13], [-4.86, 1.89, 28.98], [-2.19, 4.37, 28.67], [-9.71, 2.07, 28.42], [-13.47, 1.33, 27.93], [-8.75, 0.53, 27.88], [-1.36, 2.41, 28.03], [-3.63, 0.59, 27.76], [-10.72, 3.63, 28.15], [-5.8, 3.55, 27.94], [-8.57, 3.11, 27.01], [-3.5, 3.46, 26.73], [-10.96, 1.21, 27.08], [-13.95, 4.01, 28.07], [-6.12, 0.79, 27.24], [-1.27, 5.17, 26.68], [-4.95, 4.61, 26.63], [-12.36, 1.98, 25.74], [-2.35, 1.7, 26.04], [-9.97, 4.67, 26.37], [-7.15, 1.98, 25.79], [-14.16, 4.44, 26.35], [-4.27, 0.78, 25.24], [-13.92, 0.67, 25.08], [-5.96, 3.88, 25.37], [-8.93, 0.9, 25.14], [-0.13, 2.95, 25.62], [-12.25, 4.14, 25.99]], "relaxed_positions_A": [[-8.97, 2.26, 6.63], [-7.47, 2.62, 7.05], [-6.88, 4.1, 7.16], [-6.52, 1.46, 7.79], [-4.82, 1.68, 8.03], [-7.27, 0.01, 8.31], [-8.95, 0.19, 8.6], [-9.48, 2.77, 9.27], [-4.85, 4.31, 9.72], [-6.53, 4.71, 9.78], [-8.95, 4.51, 11.26], [-7.28, 4.88, 11.32], [-7.02, 1.17, 11.85], [-6.52, 3.77, 12.41], [-4.85, 4.01, 12.73], [-7.27, 2.33, 12.96], [-8.95, 2.56, 13.28], [-9.44, 5.16, 13.84], [-4.85, 1.45, 14.38], [-6.52, 1.84, 14.44], [-8.95, 1.61, 15.92], [-7.27, 1.99, 15.98], [-7.02, 3.5, 16.52], [-6.52, 0.89, 17.08], [-4.85, 1.12, 17.39], [-7.27, 4.66, 17.63], [-8.95, 4.89, 17.95], [-9.44, 2.27, 18.51], [-4.85, 3.78, 19.04], [-6.53, 4.17, 19.11], [-8.95, 3.97, 20.6], [-7.26, 4.34, 20.66], [-7.02, 0.65, 21.16], [-6.51, 3.24, 21.75], [-4.84, 3.44, 22.05], [-7.22, 1.77, 22.33], [-8.9, 2.03, 22.62], [-9.53, 4.58, 23.26], [-4.89, 0.86, 23.66], [-6.49, 1.3, 23.78], [-4.12, 2.26, 6.63], [-2.62, 2.62, 7.05], [-2.03, 4.1, 7.16], [-1.67, 1.46, 7.79], [-14.52, 1.68, 8.03], [-2.42, 0.01, 8.31], [-4.1, 0.19, 8.6], [-4.63, 2.77, 9.27], [-0.0, 4.31, 9.72], [-1.68, 4.71, 9.78], [-4.1, 4.51, 11.26], [-2.43, 4.88, 11.32], [-2.17, 1.17, 11.85], [-1.68, 3.77, 12.41], [-0.0, 4.01, 12.73], [-2.43, 2.33, 12.96], [-4.1, 2.56, 13.28], [-4.59, 5.16, 13.84], [-0.0, 1.45, 14.38], [-1.68, 1.84, 14.44], [-4.1, 1.61, 15.92], [-2.43, 1.99, 15.98], [-2.17, 3.5, 16.52], [-1.68, 0.89, 17.08], [-0.0, 1.12, 17.39], [-2.43, 4.66, 17.63], [-4.1, 4.89, 17.95], [-4.59, 2.27, 18.51], [-0.0, 3.78, 19.04], [-1.67, 4.18, 19.11], [-4.09, 3.9, 20.57], [-2.43, 4.29, 20.66], [-2.19, 0.57, 21.24], [-1.67, 3.15, 21.71], [-0.01, 3.39, 22.02], [-2.43, 1.73, 22.37], [-4.09, 2.02, 22.68], [-4.5, 4.62, 23.1], [-0.12, 0.86, 23.59], [-1.7, 1.3, 23.85], [-13.82, 2.26, 6.63], [-12.32, 2.62, 7.05], [-11.73, 4.1, 7.16], [-11.37, 1.46, 7.79], [-9.67, 1.68, 8.03], [-12.12, 0.01, 8.31], [-13.8, 0.19, 8.6], [-14.33, 2.77, 9.27], [-9.7, 4.31, 9.72], [-11.38, 4.71, 9.78], [-13.8, 4.51, 11.26], [-12.13, 4.88, 11.32], [-11.87, 1.17, 11.85], [-11.37, 3.77, 12.41], [-9.7, 4.01, 12.73], [-12.12, 2.33, 12.96], [-13.8, 2.56, 13.28], [-14.29, 5.16, 13.84], [-9.7, 1.45, 14.38], [-11.37, 1.84, 14.44], [-13.8, 1.61, 15.92], [-12.12, 1.99, 15.98], [-11.87, 3.5, 16.52], [-11.37, 0.89, 17.08], [-9.7, 1.12, 17.39], [-12.12, 4.66, 17.63], [-13.8, 4.89, 17.95], [-14.29, 2.27, 18.51], [-9.7, 3.79, 19.05], [-11.37, 4.19, 19.12], [-13.79, 3.9, 20.57], [-12.12, 4.3, 20.67], [-11.87, 0.56, 21.3], [-11.36, 3.18, 21.74], [-9.7, 3.45, 22.07], [-12.08, 1.75, 22.4], [-13.77, 2.0, 22.69], [-14.34, 4.57, 23.1], [-9.68, 0.95, 23.69], [-11.3, 1.43, 23.9], [-6.95, 3.77, 43.67], [-4.2, 3.33, 43.51], [-11.35, 0.88, 43.54], [-14.06, 3.66, 43.44], [-5.75, 0.98, 43.43], [-1.43, 0.41, 43.37], [-5.42, 4.5, 42.88], [-12.7, 2.13, 42.6], [-3.0, 1.72, 42.38], [-10.2, 4.88, 42.45], [-7.2, 2.19, 42.26], [-0.46, 4.61, 42.26], [-4.05, 5.21, 41.71], [-13.78, 0.62, 41.57], [-6.23, 3.94, 41.3], [-8.78, 0.94, 41.61], [-1.7, 3.33, 41.63], [-11.18, 3.18, 41.53], [-13.79, 3.35, 40.86], [-8.81, 3.42, 40.89], [-1.65, 0.62, 40.79], [-4.04, 2.52, 40.59], [-11.09, 0.62, 40.72], [-6.31, 1.33, 40.51], [-9.98, 2.07, 40.26], [-2.97, 4.38, 39.98], [-7.55, 4.89, 39.71], [-0.35, 1.93, 39.74], [-12.33, 4.32, 39.69], [-5.15, 1.97, 39.21], [-8.83, 1.41, 39.01], [-11.1, 2.64, 38.95], [-4.08, 0.54, 38.74], [-13.6, 0.53, 38.7], [-6.38, 3.37, 38.64], [-1.44, 3.51, 38.64], [-4.01, 3.1, 38.1], [-13.62, 3.19, 38.04], [-6.38, 0.89, 38.01], [-8.85, 4.04, 37.93], [-1.36, 0.86, 37.95], [-11.12, 0.04, 37.84], [-0.25, 4.64, 37.49], [-7.75, 2.33, 37.16], [-12.37, 1.67, 36.99], [-5.1, 4.66, 37.0], [-2.43, 2.33, 36.82], [-9.95, 4.64, 36.56], [-13.61, 5.14, 36.19], [-8.87, 0.83, 36.05], [-1.36, 4.12, 36.09], [-3.79, 0.85, 35.98], [-11.12, 3.25, 35.97], [-6.19, 3.12, 35.88], [-8.75, 3.49, 35.4], [-3.83, 3.36, 35.31], [-11.16, 0.54, 35.31], [-13.58, 2.48, 35.2], [-6.08, 0.57, 35.23], [-1.33, 1.46, 35.09], [-4.99, 1.97, 34.72], [-12.52, 4.27, 34.47], [-2.57, 4.94, 34.29], [-9.84, 1.94, 34.28], [-7.19, 4.28, 34.12], [-0.14, 1.97, 33.79], [-3.82, 1.35, 33.45], [-13.58, 0.53, 33.33], [-6.08, 2.57, 33.35], [-8.56, 0.51, 33.27], [-1.32, 3.42, 33.24], [-10.93, 3.51, 33.18], [-13.5, 3.1, 32.67], [-8.57, 3.19, 32.61], [-1.33, 0.89, 32.58], [-3.81, 4.04, 32.5], [-10.86, 0.86, 32.52], [-6.07, 0.04, 32.41], [-9.75, 4.64, 32.06], [-2.7, 2.33, 31.73], [-7.32, 1.67, 31.56], [-0.05, 4.66, 31.57], [-11.92, 2.33, 31.38], [-4.9, 4.64, 31.13], [-8.56, 5.14, 30.76], [-3.82, 0.83, 30.62], [-10.86, 4.12, 30.66], [-13.28, 0.85, 30.55], [-6.09, 3.24, 30.58], [-1.17, 3.18, 30.42], [-3.73, 3.5, 29.9], [-13.28, 3.3, 30.06], [-6.15, 0.55, 29.92], [-8.46, 2.54, 29.61], [-1.02, 0.57, 29.75], [-10.83, 1.44, 29.66], [-14.55, 2.04, 29.24], [-7.5, 4.41, 28.96], [-12.17, 4.97, 29.04], [-4.88, 1.9, 28.89], [-2.2, 4.36, 28.6], [-9.72, 2.06, 28.35], [-13.47, 1.4, 27.89], [-8.78, 0.5, 27.84], [-1.37, 2.42, 27.99], [-3.63, 0.57, 27.74], [-10.78, 3.6, 28.06], [-5.81, 3.58, 27.92], [-8.59, 3.11, 26.98], [-3.52, 3.43, 26.74], [-11.01, 1.13, 27.08], [-13.93, 4.09, 28.0], [-6.12, 0.81, 27.2], [-1.3, 5.14, 26.63], [-4.95, 4.62, 26.59], [-12.37, 1.97, 25.74], [-2.35, 1.69, 26.02], [-9.99, 4.65, 26.31], [-7.17, 1.97, 25.76], [-14.19, 4.42, 26.27], [-4.26, 0.76, 25.23], [-13.91, 0.69, 25.08], [-5.97, 3.85, 25.36], [-8.95, 0.92, 25.15], [-0.18, 2.9, 25.62], [-12.28, 4.11, 25.91]], "largest_force_eV_per_A": 0.026}, "notes_on_the_results": {"warnings": ["Lu₂WO₆'s bare levels, and so the dipole, are those of its partly filled plane, and may be far from a real surface's. So may the line-up, where the crystals hardly bond.", "The joined cell has rearranged, moving an atom of O in Lu₂WO₆ by 1.8 Å, and another search could end elsewhere."]}, "run_times": ["structure search with the learned potential PET-MAD and D3 (246 atoms): 827 s on 16 vCPUs (Intel Xeon).", "r²SCAN+rVV10 potentials and edges of a bulk crystal in our DFT code (10 atoms): 12 s on 16 vCPUs (AMD EPYC).", "HSE06 band edges of a bulk crystal in our DFT code (10 atoms): 7 s on 16 vCPUs (AMD EPYC).", "r²SCAN+rVV10 potentials and edges of a bulk crystal in our DFT code (36 atoms): 31 s on 16 vCPUs (AMD EPYC).", "HSE06 band edges of a bulk crystal in our DFT code (36 atoms): 98 s on 60 vCPUs (AMD EPYC).", "r²SCAN+rVV10 relaxation of a slab in our DFT code, 6 runs (126 to 246 atoms): 1,043 to 6,394 s each on 16 vCPUs (Intel Xeon).", "r²SCAN+rVV10 single point of a slab in our DFT code, 4 runs (126 to 246 atoms): 249 to 2,151 s each on 16 vCPUs (Intel Xeon).", "r²SCAN+rVV10 relaxation of a slab in our DFT code (120 atoms): 60 s on 16 vCPUs (AMD EPYC).", "r²SCAN+rVV10 single point of a slab in our DFT code (120 atoms): 29 s on 16 vCPUs (AMD EPYC)."]}